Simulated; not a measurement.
{"material": "Fd-3m MgAl₂O₄(111) on C2/c Ta₂O₅(100)", "family": "junctions of semiconductors and insulators", "design": {"substrate": "Ta2O5", "film": "MgAl2O4", "fit": 1}, "method": "One abrupt interface between two stoichiometric slabs in vacuum, at 0 K, with the film strained to the substrate. Indices are on the axes of each space group's standard setting. Each crystal was relaxed beforehand in r²SCAN+rVV10 in VASP. The learned potential PET-MAD ranked its faces and endings, and with D3 chose the arrangement, and but for magnetic metals and some other magnets set the film's thinning and inner displacements and each slab's far face, which DFT holds as they are. r²SCAN+rVV10 in our DFT code (PAW, 480 eV, dipole correction) relaxed up to 6 Å on each side of the interface, and the same atoms of each slab alone, for up to three pairs of endings. The values are those of the pair with the highest work of separation less the cost of its two cuts, which is the potential's less what the bare slabs gain in DFT. Band edges are those of the unstrained bulk crystals in HSE06, plus any spin–orbit shift from r²SCAN in VASP, lined up by the atoms' potentials in each slab's middle, and followed to the interface along any field there.", "check_against_measurements": {"summary": "The valence offsets were compared with published measurements on 103 pairs, whatever face was measured, and the conduction offsets on 40, many of them derived from measured gaps. They were 0.91 and 0.93 eV off (root mean square). Half of the valence offsets were within 0.38 eV, but 19 missed by over 1 eV, and the worst by 3.9 eV. Sorted afterwards, those with a face that is said to be made neutral by a partly filled plane, or with a warning of a field, did no better than predicting no change, and those with a gap of over 6 eV were about 1.2 eV off. The work and the dipole are unchecked. About a fifth of the library was added after this comparison: most of its magnets, ordered alloys and semimetals, every crystal of over 24 atoms, and those with Pr, Nd or a noble gas.", "properties": {"valence offset": {"bar": "missed, with a mean error in a change of 0.92 eV, against a bar of 0.35 and 1.76 for predicting no change", "least_change_taken_as_resolved": "0.95 eV"}, "conduction offset": {"bar": "missed, with a mean error in a change of 0.70 eV, against a bar of 0.35 and 1.42 for predicting no change", "least_change_taken_as_resolved": "0.95 eV"}}}, "known_limit": "Our DFT code often warns that a k-mesh, which is shifted off Γ, lacks the crystal's symmetry. For 107 bulk crystals with that warning, the HSE06 gaps were within 0.1 eV of VASP's. Its effect on the slabs is untested.", "warnings": ["This is the B form of Ta₂O₅, which is made under pressure, and not the form of usual films.", "Nothing tests how far the two crystals would react in time, or whether this interface could be grown. Other faces, endings or oxygen contents can give very different values."], "caution": "Some of these results are doubtful; see the notes after them.", "substrate": {"formula": "Ta2O5", "space_group": "C2/c", "lattice_lengths_A": [12.798, 4.838, 5.511], "face": "(100)", "cells_in_the_ending": 1, "outer_planes_before_relaxing": "O₂, Ta₂ at 0.8 Å, O₂ at 1.2 Å, O₂ at 2.5 Å", "on_the_relaxed_bare_face": "each element's outermost atom lies at a depth of 0.0 Å for O and 0.8 Å for Ta", "hse06_gap_eV": 4.69, "r2scan_rvv10_gap_without_spin_orbit_coupling_eV": 3.68, "spin_orbit_coupling_included": true, "bare_ionisation_energy_eV": 8.86, "bare_electron_affinity_eV": 4.18}, "film": {"formula": "MgAl2O4", "space_group": "Fd-3m", "lattice_lengths_A": [8.062, 8.062, 8.062], "face": "(111)", "cells_in_the_ending": 2, "outer_planes_before_relaxing": "Al, Mg₂ at 0.6 Å, O₈ at 1.3 Å, Al₆ at 2.3 Å", "on_the_relaxed_bare_face": "each element's outermost atom lies at a depth of 0.0 Å for Al, 0.3 Å for Mg and 0.8 Å for O", "note": "The lattice lengths are the unstrained crystal's, and the bare levels the strained film's.", "hse06_gap_eV": 7.27, "r2scan_rvv10_gap_without_spin_orbit_coupling_eV": 6.22, "spin_orbit_coupling_included": false, "bare_ionisation_energy_eV": 5.16, "bare_electron_affinity_eV": -2.11}, "fit": "2 cells of MgAl₂O₄(111) on 2 of Ta₂O₅(100), with [1-10] along [001], in 53.3 Å² and 196 atoms; the film is strained by −2.0% and −3.3% in the plane and +1.3% along its normal", "values": {"valence_offset_eV": 0.04, "conduction_offset_eV": 2.62, "work_of_separation_J_per_m2": 2.62, "shortest_distance_across_A": 1.96, "interface_dipole_eV": -3.66, "alignment": "between types I and II, as the two valence edges are nearly level"}, "standard_errors": {"valence_offset_eV": 0.07, "conduction_offset_eV": 0.07, "interface_dipole_eV": 0.07}, "definitions": {"valence_offset_eV": "The film's valence edge less the substrate's.", "conduction_offset_eV": "The film's conduction edge less the substrate's.", "work_of_separation_J_per_m2": "The energy to part the interface into two relaxed slabs, with the film still strained.", "shortest_distance_across_A": "The shortest distance between an atom of the substrate and one of the film.", "interface_dipole_eV": "How far joining raises the film's levels against the substrate's, from where a common vacuum level puts them.", "standard_errors": "Rough allowances for tied endings, a field in a slab, charge in r²SCAN's bands or a semimetal's gap on the k-mesh. They aren't statistical, and leave out the method's own error."}, "search": ["the learned potential PET-MAD, with D3's dispersion, relaxed 32 placings, and has a work of separation of 2.50 J/m² for this one", "Ta₂O₅ ends, before relaxing and in one cell of its face, in O₂, Ta₂ at 0.8 Å, O₂ at 1.2 Å, O₂ at 2.5 Å", "MgAl₂O₄(111) is made neutral by a partly filled outer plane, and ends, before relaxing and in 2 cells of its face, in Al, Mg₂ at 0.6 Å, O₈ at 1.3 Å, Al₆ at 2.3 Å"], "other_endings": [], "bonding": "shortest distance across 1.96 Å (Al–O, the film's atom first); contacts within 1.17 times their covalent radii and 0.7 Å of both atoms' shortest: Al–O 3.8 per nm² at 1.96–2.00 Å, Mg–O 7.5 per nm² at 2.02–2.31 Å, O–Ta 5.6 per nm² at 2.06–2.22 Å", "structure": {"cell_A": [[0.0, 5.511, 0.0], [-9.676, 0.0, 0.0], [0.0, 0.0, 50.4]], "symbols": "O O Ta Ta O O O O O O Ta Ta O O O O Ta Ta O O O O O O Ta Ta O O O O Ta Ta O O O O O O Ta Ta O O O O Ta Ta O O O O O O Ta Ta O O O O Ta Ta O O O O O O Ta Ta O O O O Ta Ta O O O O O O Ta Ta O O Al Mg Mg O O O O O O O O Al Al Al Al Al Al O O O O O O O O Mg Mg Al Al Mg Mg O O O O O O O O Al Al Al Al Al Al O O O O O O O O Mg Mg Al Al Mg Mg O O O O O O O O Al Al Al Al Al Al O O O O O O O O Mg Mg Al Al Mg Mg O O O O O O O O Al Al Al Al Al Al O O O O O O O O Mg Mg Al", "substrate_atoms": 84, "positions_from_the_learned_potential_A": [[-4.7, 5.14, 6.56], [-0.15, 2.39, 6.56], [-3.76, 3.65, 7.37], [-1.08, 0.89, 7.37], [-2.57, 2.12, 7.38], [-2.28, 4.88, 7.38], [-0.5, 0.99, 9.16], [-4.35, 3.74, 9.17], [-2.14, 2.86, 10.5], [-2.7, 0.11, 10.5], [-1.19, 1.34, 10.9], [-3.64, 4.09, 10.9], [-0.35, 5.05, 11.71], [-4.49, 2.29, 11.71], [-2.07, 1.22, 12.82], [-2.77, 3.98, 12.82], [-1.23, 4.94, 13.63], [-3.61, 2.19, 13.63], [-0.27, 3.41, 14.02], [-4.56, 0.66, 14.02], [-2.88, 2.55, 15.37], [-1.96, 5.3, 15.37], [-4.56, 4.44, 16.71], [-0.27, 1.68, 16.71], [-3.61, 2.91, 17.1], [-1.23, 0.15, 17.1], [-2.77, 1.12, 17.91], [-2.07, 3.88, 17.91], [-4.51, 2.79, 19.06], [-0.33, 0.04, 19.01], [-3.55, 1.03, 19.89], [-1.11, 3.8, 19.96], [-2.71, 4.98, 20.25], [-2.12, 2.2, 20.23], [-0.43, 4.05, 21.54], [-4.04, 1.38, 21.82], [-2.39, 0.22, 24.0], [-2.74, 3.06, 23.99], [-1.42, 4.24, 24.87], [-3.7, 1.47, 23.64], [-0.24, 2.74, 24.18], [-4.92, 5.42, 24.16], [-9.54, 5.14, 6.56], [-4.99, 2.39, 6.56], [-8.6, 3.65, 7.37], [-5.92, 0.89, 7.37], [-7.41, 2.12, 7.38], [-7.12, 4.88, 7.38], [-5.33, 0.99, 9.16], [-9.18, 3.74, 9.17], [-6.98, 2.86, 10.5], [-7.54, 0.11, 10.5], [-6.03, 1.34, 10.9], [-8.48, 4.09, 10.9], [-5.19, 5.05, 11.71], [-9.33, 2.29, 11.71], [-6.91, 1.22, 12.82], [-7.6, 3.98, 12.82], [-6.07, 4.94, 13.63], [-8.44, 2.19, 13.63], [-5.11, 3.41, 14.02], [-9.4, 0.66, 14.02], [-7.72, 2.55, 15.37], [-6.8, 5.3, 15.37], [-9.4, 4.44, 16.71], [-5.11, 1.68, 16.71], [-8.44, 2.91, 17.1], [-6.07, 0.15, 17.1], [-7.6, 1.12, 17.91], [-6.91, 3.88, 17.91], [-9.27, 2.79, 19.01], [-5.18, 0.06, 19.05], [-8.47, 1.01, 19.75], [-6.05, 3.76, 19.74], [-7.53, 5.02, 20.26], [-6.97, 2.25, 20.27], [-5.4, 4.23, 21.57], [-9.38, 1.31, 21.44], [-7.18, 0.58, 23.66], [-7.69, 3.16, 23.04], [-6.25, 4.31, 23.18], [-8.88, 1.52, 23.18], [-5.42, 2.69, 24.14], [-9.65, 0.07, 24.15], [-8.24, 4.24, 43.84], [-4.92, 4.24, 43.46], [-0.34, 1.48, 43.46], [-4.19, 0.18, 42.73], [-6.75, 4.24, 42.99], [-4.18, 2.78, 42.73], [-8.98, 2.95, 42.98], [-1.92, 1.48, 42.69], [-8.97, 0.02, 42.99], [-1.77, 4.24, 42.7], [-6.65, 1.49, 42.69], [-7.38, 0.17, 41.71], [-0.29, 4.24, 41.69], [-7.38, 2.8, 41.7], [-2.65, 2.86, 41.8], [-4.98, 1.48, 41.82], [-2.65, 0.11, 41.8], [-8.25, 4.24, 40.89], [-3.44, 1.48, 40.72], [-5.95, 2.74, 40.56], [-3.19, 4.24, 40.56], [-5.95, 0.23, 40.56], [-1.03, 5.47, 40.56], [-8.11, 1.49, 40.6], [-1.03, 3.0, 40.56], [-4.96, 4.24, 39.93], [-0.2, 1.48, 39.88], [-1.78, 4.24, 39.37], [-6.6, 1.48, 39.35], [-8.23, 4.24, 38.89], [-3.39, 1.48, 38.84], [-7.32, 0.24, 38.11], [-0.32, 4.24, 38.12], [-7.32, 2.73, 38.11], [-2.48, 3.0, 38.11], [-5.16, 1.48, 38.12], [-2.49, 5.48, 38.11], [-4.98, 4.24, 37.98], [-0.15, 1.48, 37.98], [-0.96, 0.11, 36.99], [-3.38, 4.24, 37.0], [-0.96, 2.86, 37.0], [-5.8, 2.86, 36.99], [-8.22, 1.48, 37.0], [-5.8, 0.11, 37.0], [-1.77, 4.24, 36.02], [-6.61, 1.48, 36.02], [-9.11, 2.73, 35.88], [-6.43, 4.24, 35.87], [-9.11, 0.24, 35.88], [-4.27, 5.48, 35.88], [-1.6, 1.48, 35.87], [-4.27, 3.0, 35.88], [-8.21, 4.24, 35.18], [-3.37, 1.48, 35.18], [-4.99, 4.24, 34.64], [-0.15, 1.48, 34.64], [-1.78, 4.24, 34.09], [-6.61, 1.48, 34.09], [-0.87, 0.24, 33.4], [-3.55, 4.24, 33.4], [-0.87, 2.73, 33.4], [-5.71, 3.0, 33.4], [-8.38, 1.48, 33.4], [-5.71, 5.48, 33.4], [-8.21, 4.24, 33.26], [-3.37, 1.48, 33.26], [-4.18, 0.11, 32.28], [-6.6, 4.24, 32.28], [-4.18, 2.86, 32.28], [-9.02, 2.86, 32.28], [-1.76, 1.48, 32.28], [-9.02, 0.11, 32.28], [-5.0, 4.24, 31.3], [-0.16, 1.48, 31.3], [-2.66, 2.73, 31.16], [-9.66, 4.24, 31.16], [-2.66, 0.24, 31.16], [-7.5, 5.48, 31.16], [-4.82, 1.48, 31.16], [-7.49, 3.0, 31.16], [-1.75, 4.24, 30.44], [-6.6, 1.48, 30.44], [-8.2, 4.24, 29.92], [-3.36, 1.48, 29.91], [-4.99, 4.24, 29.38], [-0.16, 1.48, 29.39], [-4.08, 0.23, 28.68], [-6.76, 4.23, 28.72], [-4.07, 2.73, 28.69], [-8.92, 2.98, 28.7], [-1.92, 1.48, 28.67], [-8.92, 5.49, 28.7], [-1.76, 4.24, 28.53], [-6.61, 1.46, 28.52], [-7.4, 0.07, 27.53], [-0.1, 4.23, 27.6], [-7.4, 2.88, 27.54], [-2.56, 2.86, 27.52], [-4.95, 1.47, 27.59], [-2.56, 0.12, 27.52], [-8.21, 4.23, 26.61], [-3.39, 1.49, 26.54], [-5.83, 2.74, 26.55], [-3.07, 4.25, 26.35], [-5.84, 0.2, 26.49], [-1.0, 5.47, 26.49], [-7.96, 1.5, 26.3], [-1.0, 3.0, 26.5], [-4.84, 4.19, 25.76], [-0.13, 1.47, 25.8], [-6.41, 1.46, 25.3]], "relaxed_positions_A": [[-4.7, 5.14, 6.56], [-0.15, 2.39, 6.56], [-3.76, 3.65, 7.37], [-1.08, 0.89, 7.37], [-2.57, 2.12, 7.38], [-2.28, 4.88, 7.38], [-0.5, 0.99, 9.16], [-4.35, 3.74, 9.17], [-2.14, 2.86, 10.5], [-2.7, 0.11, 10.5], [-1.19, 1.34, 10.9], [-3.64, 4.09, 10.9], [-0.35, 5.05, 11.71], [-4.49, 2.29, 11.71], [-2.07, 1.22, 12.82], [-2.77, 3.98, 12.82], [-1.23, 4.94, 13.63], [-3.61, 2.19, 13.63], [-0.27, 3.41, 14.02], [-4.56, 0.66, 14.02], [-2.88, 2.55, 15.37], [-1.96, 5.3, 15.37], [-4.56, 4.44, 16.71], [-0.27, 1.68, 16.71], [-3.61, 2.91, 17.1], [-1.23, 0.15, 17.1], [-2.77, 1.12, 17.91], [-2.07, 3.88, 17.91], [-4.5, 2.8, 19.06], [-0.33, 0.04, 19.0], [-3.55, 1.04, 19.91], [-1.1, 3.81, 19.96], [-2.69, 4.99, 20.27], [-2.11, 2.21, 20.23], [-0.38, 4.03, 21.53], [-4.07, 1.39, 21.81], [-2.4, 0.25, 24.0], [-2.75, 3.08, 23.97], [-1.41, 4.25, 24.87], [-3.71, 1.48, 23.65], [-0.25, 2.73, 24.17], [-4.91, 5.4, 24.14], [-9.54, 5.14, 6.56], [-4.99, 2.39, 6.56], [-8.6, 3.65, 7.37], [-5.92, 0.89, 7.37], [-7.41, 2.12, 7.38], [-7.12, 4.88, 7.38], [-5.33, 0.99, 9.16], [-9.18, 3.74, 9.17], [-6.98, 2.86, 10.5], [-7.54, 0.11, 10.5], [-6.03, 1.34, 10.9], [-8.48, 4.09, 10.9], [-5.19, 5.05, 11.71], [-9.33, 2.29, 11.71], [-6.91, 1.22, 12.82], [-7.6, 3.98, 12.82], [-6.07, 4.94, 13.63], [-8.44, 2.19, 13.63], [-5.11, 3.41, 14.02], [-9.4, 0.66, 14.02], [-7.72, 2.55, 15.37], [-6.8, 5.3, 15.37], [-9.4, 4.44, 16.71], [-5.11, 1.68, 16.71], [-8.44, 2.91, 17.1], [-6.07, 0.15, 17.1], [-7.6, 1.12, 17.91], [-6.91, 3.88, 17.91], [-9.27, 2.8, 19.0], [-5.18, 0.07, 19.04], [-8.48, 1.02, 19.76], [-6.04, 3.78, 19.75], [-7.51, 5.04, 20.26], [-6.98, 2.26, 20.27], [-5.39, 4.21, 21.57], [-9.38, 1.28, 21.44], [-7.18, 0.58, 23.67], [-7.68, 3.15, 23.05], [-6.24, 4.3, 23.18], [-8.88, 1.52, 23.18], [-5.42, 2.68, 24.13], [-9.66, 0.05, 24.14], [-8.25, 4.24, 43.84], [-4.93, 4.24, 43.46], [-0.34, 1.49, 43.46], [-4.19, 0.19, 42.73], [-6.76, 4.25, 43.0], [-4.19, 2.79, 42.73], [-8.98, 2.96, 42.98], [-1.93, 1.49, 42.69], [-8.98, 0.02, 42.99], [-1.78, 4.25, 42.7], [-6.66, 1.49, 42.69], [-7.39, 0.18, 41.71], [-0.3, 4.25, 41.69], [-7.39, 2.81, 41.71], [-2.65, 2.86, 41.8], [-4.99, 1.49, 41.82], [-2.65, 0.12, 41.8], [-8.26, 4.25, 40.89], [-3.45, 1.49, 40.72], [-5.96, 2.75, 40.56], [-3.2, 4.25, 40.56], [-5.96, 0.23, 40.56], [-1.04, 5.48, 40.56], [-8.12, 1.49, 40.6], [-1.04, 3.01, 40.56], [-4.96, 4.25, 39.94], [-0.21, 1.49, 39.89], [-1.79, 4.25, 39.37], [-6.61, 1.49, 39.35], [-8.24, 4.25, 38.9], [-3.4, 1.49, 38.85], [-7.33, 0.25, 38.12], [-0.33, 4.25, 38.12], [-7.33, 2.74, 38.11], [-2.49, 3.0, 38.12], [-5.17, 1.49, 38.12], [-2.49, 5.49, 38.11], [-4.99, 4.25, 37.98], [-0.15, 1.49, 37.98], [-0.97, 0.11, 37.0], [-3.39, 4.25, 37.0], [-0.97, 2.87, 37.0], [-5.81, 2.87, 37.0], [-8.22, 1.49, 37.0], [-5.8, 0.11, 37.0], [-1.78, 4.25, 36.02], [-6.62, 1.49, 36.02], [-9.12, 2.73, 35.88], [-6.44, 4.25, 35.87], [-9.11, 0.25, 35.88], [-4.28, 5.49, 35.88], [-1.6, 1.49, 35.87], [-4.28, 3.0, 35.88], [-8.21, 4.25, 35.18], [-3.38, 1.49, 35.18], [-5.0, 4.25, 34.64], [-0.16, 1.49, 34.64], [-1.78, 4.25, 34.1], [-6.62, 1.49, 34.1], [-0.88, 0.25, 33.4], [-3.56, 4.25, 33.41], [-0.88, 2.74, 33.4], [-5.72, 3.0, 33.4], [-8.39, 1.49, 33.41], [-5.72, 5.49, 33.4], [-8.22, 4.25, 33.26], [-3.38, 1.49, 33.26], [-4.19, 0.11, 32.28], [-6.61, 4.25, 32.28], [-4.19, 2.87, 32.28], [-9.03, 2.87, 32.28], [-1.77, 1.49, 32.28], [-9.03, 0.11, 32.28], [-5.0, 4.25, 31.3], [-0.17, 1.49, 31.3], [-2.67, 2.73, 31.17], [-9.67, 4.25, 31.16], [-2.66, 0.25, 31.17], [-7.5, 5.49, 31.17], [-4.83, 1.49, 31.16], [-7.5, 3.0, 31.17], [-1.76, 4.25, 30.46], [-6.61, 1.49, 30.45], [-8.21, 4.25, 29.93], [-3.37, 1.49, 29.92], [-5.0, 4.25, 29.39], [-0.18, 1.49, 29.4], [-4.09, 0.24, 28.66], [-6.77, 4.24, 28.71], [-4.08, 2.74, 28.67], [-8.93, 2.99, 28.69], [-1.93, 1.49, 28.65], [-8.93, 5.51, 28.69], [-1.77, 4.25, 28.53], [-6.63, 1.48, 28.52], [-7.41, 0.08, 27.54], [-0.11, 4.24, 27.61], [-7.41, 2.9, 27.54], [-2.57, 2.87, 27.52], [-4.97, 1.49, 27.59], [-2.57, 0.13, 27.51], [-8.22, 4.25, 26.6], [-3.4, 1.51, 26.51], [-5.85, 2.75, 26.54], [-3.08, 4.26, 26.34], [-5.85, 0.21, 26.47], [-1.01, 5.48, 26.48], [-7.98, 1.52, 26.28], [-1.01, 3.01, 26.49], [-4.85, 4.2, 25.77], [-0.15, 1.48, 25.79], [-6.43, 1.47, 25.29]], "largest_force_eV_per_A": 0.056}, "notes_on_the_results": {"warnings": ["The slab of Ta₂O₅ carries a field, by which its levels are put 0.19 eV higher at the interface than in its middle. The values are less sure for that.", "The slab of MgAl₂O₄ carries a field, by which its levels are put 0.42 eV lower at the interface than in its middle. The values are less sure for that.", "Alone, the slab of MgAl₂O₄ has states deep in its gap, as a face that isn't fully reconstructed does. Its bare levels, the dipole and the work may therefore be far from a real surface's, and so may the line-up where the crystals hardly bond.", "The joined cell has next to no gap in r²SCAN, so the offsets depend on how the states there are filled.", "The joined cell has rearranged, moving an atom of Ta in Ta₂O₅ by 1.6 Å, and another search could end elsewhere."]}, "run_times": ["structure search with the learned potential PET-MAD and D3 (196 atoms): 720 s on 16 vCPUs (AMD EPYC).", "r²SCAN+rVV10 potentials and edges of a bulk crystal in our DFT code, 2 runs (14 atoms): 4 to 9 s each on 16 vCPUs (AMD EPYC, Intel Xeon).", "HSE06 band edges of a bulk crystal in our DFT code, 2 runs (14 atoms): 10 to 11 s each on 16 vCPUs (AMD EPYC, Intel Xeon).", "r²SCAN+rVV10 relaxation of a slab in our DFT code, 3 runs (84 to 196 atoms): 70 to 472 s each on 16 vCPUs (AMD EPYC).", "r²SCAN+rVV10 single point of a slab in our DFT code, 3 runs (84 to 196 atoms): 29 to 147 s each on 16 vCPUs (AMD EPYC)."]}